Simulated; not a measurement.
{"series": "Selective deposition: each precursor on a layer of BuPO₃H₂ [butylphosphonic acid] on bare Cu(111)", "what_changes": "the precursor", "about": "These values are gathered from the members' own records, and the series may have further members that aren't given here. A pair of members is compared in the methods that have both. The methods disagree on it if two put it in opposite orders, each by more than any stated margin, and it's otherwise too close to tell if one is within that margin. Signs are counted likewise. A percentage is null where the mean size is within the margin. Agreement between methods doesn't show that they're right.", "quantities": [{"quantity": "the whole precursor's adsorption energy on the full layer, in eV", "methods_and_checks": ["Plane-wave PAW DFT on slabs in the DFT code. Learned potentials proposed the structures, r²SCAN+rVV10 converged them, and any other method is a single point on those. Energies have no zero-point terms. Each member has the fastest of its searched reactions, by transition-state theory at 250 °C and 10 Pa, so the sort can change along the series. A product can fall back until its by-product leaves, or until a further step uses it up, which is assumed to take a second. An H atom that splits off an arriving molecule on a metal is assumed not to return. The layer is one packing in a small periodic cell, on an ideal slab, and a missing molecule repeats in every cell. A real layer has a range of gaps, and boundaries and dirt, and can spread aside to make room. A co-reactant can also change it, as by hydrolysing a silane's remaining ligands. So these numbers don't say whether a real film grows. No barrier in a layer has been checked against a measurement. Forty cases on layers were searched again, from another seed and with twice the effort. In r²SCAN+rVV10, 76 bound states moved by 0.06 eV on average (5% of the binding), and three were lower by 0.2 to 0.9 eV. 126 reactions' tops moved by 0.15 eV (13% of their mean distance from the gas's level): 12 were lower by 0.2 to 1.3 eV, and 14 higher by 0.2 to 1.0. So the fastest rate at 250 °C moved over a hundredfold on 17 of 75 faces. Both searches share their potentials and their rules for sites, and can miss the same path. These are calculated steps on ideal slabs, and no forecast of whether or where a film grows, even where the methods agree. A rule that we built on such steps called 22 of 50 published cases of selective deposition rightly (44%), where always saying “no selectivity” gets 25."], "members": [{"member": "Hf(NMe₂)₄ [tetrakis(dimethylamido)hafnium]", "r²SCAN+rVV10": -0.54, "rev-vdW-DF2": -0.48, "optB88-vdW": -0.75}, {"member": "HfCl₄ [hafnium tetrachloride]", "r²SCAN+rVV10": -0.32, "rev-vdW-DF2": -0.27}, {"member": "MoO₂Cl₂ [dichlorodioxomolybdenum]", "r²SCAN+rVV10": -0.38, "rev-vdW-DF2": -0.3, "optB88-vdW": -0.42}, {"member": "RuO₄ [ruthenium tetroxide]", "note": "It's held by a transfer of charge, with no bond, and so this depends on its coverage.", "r²SCAN+rVV10": -0.69, "rev-vdW-DF2": -0.39, "optB88-vdW": -0.55}]}, {"quantity": "the energy of the fastest reaction's top on the full layer, from the reactants, in eV"}, {"quantity": "the whole precursor's adsorption energy on the layer with one molecule missing, in eV", "methods_and_checks": ["Plane-wave PAW DFT on slabs in the DFT code. Learned potentials proposed the structures, r²SCAN+rVV10 converged them, and any other method is a single point on those. Energies have no zero-point terms. Each member has the fastest of its searched reactions, by transition-state theory at 250 °C and 10 Pa, so the sort can change along the series. A product can fall back until its by-product leaves, or until a further step uses it up, which is assumed to take a second. An H atom that splits off an arriving molecule on a metal is assumed not to return. The layer is one packing in a small periodic cell, on an ideal slab, and a missing molecule repeats in every cell. A real layer has a range of gaps, and boundaries and dirt, and can spread aside to make room. A co-reactant can also change it, as by hydrolysing a silane's remaining ligands. So these numbers don't say whether a real film grows. No barrier in a layer has been checked against a measurement. Forty cases on layers were searched again, from another seed and with twice the effort. In r²SCAN+rVV10, 76 bound states moved by 0.06 eV on average (5% of the binding), and three were lower by 0.2 to 0.9 eV. 126 reactions' tops moved by 0.15 eV (13% of their mean distance from the gas's level): 12 were lower by 0.2 to 1.3 eV, and 14 higher by 0.2 to 1.0. So the fastest rate at 250 °C moved over a hundredfold on 17 of 75 faces. Both searches share their potentials and their rules for sites, and can miss the same path. These are calculated steps on ideal slabs, and no forecast of whether or where a film grows, even where the methods agree. A rule that we built on such steps called 22 of 50 published cases of selective deposition rightly (44%), where always saying “no selectivity” gets 25."], "members": [{"member": "Hf(NMe₂)₄ [tetrakis(dimethylamido)hafnium]", "r²SCAN+rVV10": -0.55, "rev-vdW-DF2": -0.46, "optB88-vdW": -0.74}, {"member": "HfCl₄ [hafnium tetrachloride]", "r²SCAN+rVV10": -0.49, "rev-vdW-DF2": -0.41, "optB88-vdW": -0.65}, {"member": "MoO₂Cl₂ [dichlorodioxomolybdenum]", "r²SCAN+rVV10": -0.55, "rev-vdW-DF2": -0.36, "optB88-vdW": -0.53}, {"member": "RuO₄ [ruthenium tetroxide]", "note": "It binds more strongly beyond a barrier to its entry. It's held by a transfer of charge, with no bond, and so this depends on its coverage.", "r²SCAN+rVV10": -0.88, "rev-vdW-DF2": -0.64, "optB88-vdW": -0.79}]}, {"quantity": "the energy of the fastest reaction's top on the layer with one molecule missing, from the reactants, in eV"}]}